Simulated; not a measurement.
{"material": "P4/nmm ZrS(001) on Ia-3 Y₂O₃(110)", "family": "metals on semiconductors and insulators", "design": {"substrate": "Y2O3", "film": "ZrS", "fit": 1}, "method": "One abrupt interface between two stoichiometric slabs in vacuum, at 0 K, with the film strained to the substrate. Indices are on the axes of each space group's standard setting. Each crystal was relaxed beforehand in r²SCAN+rVV10 in VASP. The learned potential PET-MAD ranked its faces and endings, and with D3 chose the arrangement, and but for magnetic metals and some other magnets set the film's thinning and inner displacements and each slab's far face, which DFT holds as they are. r²SCAN+rVV10 in our DFT code (PAW, 480 eV, dipole correction) relaxed up to 6 Å on each side of the interface, and the same atoms of each slab alone, for up to three pairs of endings. The values are those of the pair with the highest work of separation less the cost of its two cuts, which is the potential's less what the bare slabs gain in DFT. Band edges are those of the unstrained bulk crystals in HSE06, plus any spin–orbit shift from r²SCAN in VASP, lined up by the atoms' potentials in each slab's middle, and followed to the interface along any field there.", "check_against_measurements": {"summary": "The barriers were compared with published measurements on 249 pairs, whatever face was measured and with a pair's two barriers related by its measured gap, and were 0.45 eV off for electrons and 0.53 for holes (root mean square), with the largest misses on wide gaps. Their differences between two substrates under one metal beat predicting none, though for electrons only narrowly without the gaps of over 5 eV, but those between two metals on one substrate didn't: they were 0.44 eV off against 0.38, though 70% of those measured at 0.2 eV or more had the right sign. The works were compared with those of 62 pairs, mostly from liquid drops on ceramics or glass and then raised by 28% (the median by which the solid metals' calculated surface energies exceed their liquids' measured surface tensions), and were 0.76 J/m² too high on average, most of all on nitrides, SiC and diamond, and their differences were worse than predicting none (1.04 against 0.54 J/m²). The dipole is unchecked. Where two metals' barriers were calculated to differ by 0.65 eV or more, the measured difference was typically a third of that, so a ranking of metals is the calculation's, and may not hold in real contacts. The 25 electron barriers that were calculated at 0.6 eV or less, with 1.5 eV or more for holes, were 0.5 eV too low on average. About a fifth of the library was added after this comparison: most of its magnets, ordered alloys and semimetals, every crystal of over 24 atoms, and those with Pr, Nd or a noble gas. Eleven electron barriers with those metals, seven of them Cr's, were then 0.77 eV off, or 0.43 without Cr on BN, which was 2.2 eV too low. Three more were stopped unfinished.", "properties": {"electron barrier": {"bar": "missed, with an error in a change of substrate of 0.63 eV, against a bar of 0.40 and 1.31 for predicting no change", "least_change_taken_as_resolved": "0.65 eV"}, "hole barrier": {"bar": "missed, with an error in a change of substrate of 0.80 eV, against a bar of 0.40 and 1.71 for predicting no change", "least_change_taken_as_resolved": "0.8 eV"}}, "failed": {"a barrier's change between two metals on one substrate": "an error of 0.44 eV, against a bar of 0.40 and 0.38 for predicting no change", "work of separation": "an error in a change of 1.04 J/m², against a bar of 0.45 and 0.54 for predicting no change"}}, "known_limit": "Against measurements of liquid metals on crystals with a gap, this method's works of separation did worse than predicting no change. They are those of ideal, clean faces, and can be many times the measured ones, above all on diamond, SiC and nitrides.", "warnings": ["Only those faces of Y₂O₃ that have small cells were tried, so it may have one of lower energy.", "Nothing tests how far the two crystals would react in time, or whether this interface could be grown. Other faces, endings or oxygen contents can give very different values."], "substrate": {"formula": "Y2O3", "space_group": "Ia-3", "lattice_lengths_A": [10.585, 10.585, 10.585], "face": "(110)", "cells_in_the_ending": 1, "outer_planes_before_relaxing": "Y₃O₃, YO₃ at 0.4 Å, YO₃ at 1.9 Å, Y₃O₂ at 2.2 Å", "on_the_relaxed_bare_face": "each element's outermost atom lies at a depth of 0.0 Å for O and 0.1 Å for Y", "hse06_gap_eV": 5.68, "r2scan_rvv10_gap_without_spin_orbit_coupling_eV": 4.61, "spin_orbit_coupling_included": true, "bare_ionisation_energy_eV": 5.93, "bare_electron_affinity_eV": 0.25}, "film": {"formula": "ZrS", "space_group": "P4/nmm", "lattice_lengths_A": [3.592, 3.592, 5.526], "face": "(001)", "cells_in_the_ending": 1, "outer_planes_before_relaxing": "S, Zr at 0.6 Å, Zr at 2.7 Å", "on_the_relaxed_bare_face": "each element's outermost atom lies at a depth of 0.0 Å for S and 0.7 Å for Zr", "note": "The lattice lengths are the unstrained crystal's, and the bare levels the strained film's.", "bare_work_function_eV": 3.37}, "fit": "12 cells of ZrS(001) on 2 of Y₂O₃(110), with [1-10] along [001], in 158.5 Å² and 344 atoms; the film is strained by +4.2% and −1.8% in the plane and −1.2% along its normal", "values": {"electron_barrier_eV": 1.94, "hole_barrier_eV": 3.74, "work_of_separation_J_per_m2": 0.77, "shortest_distance_across_A": 2.05, "interface_dipole_eV": 1.19}, "standard_errors": {"electron_barrier_eV": 0.14, "hole_barrier_eV": 0.14, "interface_dipole_eV": 0.06}, "definitions": {"electron_barrier_eV": "The substrate's conduction edge less the Fermi level.", "hole_barrier_eV": "The Fermi level less the substrate's valence edge.", "work_of_separation_J_per_m2": "The energy to part the interface into two relaxed slabs, with the film still strained.", "shortest_distance_across_A": "The shortest distance between an atom of the substrate and one of the film.", "interface_dipole_eV": "How far joining raises the film's levels against the substrate's, from where a common vacuum level puts them.", "standard_errors": "Rough allowances for tied endings, a field in a slab, charge in r²SCAN's bands or a semimetal's gap on the k-mesh. They aren't statistical, and leave out the method's own error."}, "search": ["the learned potential PET-MAD, with D3's dispersion, relaxed 32 placings of 2 pairs of endings, and has a work of separation of 0.70 J/m² for this one", "Y₂O₃ ends, before relaxing and in one cell of its face, in Y₃O₃, YO₃ at 0.4 Å, YO₃ at 1.9 Å, Y₃O₂ at 2.2 Å", "ZrS ends, before relaxing and in one cell of its face, in S, Zr at 0.6 Å, Zr at 2.7 Å"], "other_endings": ["in the same DFT with Y₂O₃ ending in YO₃, Y₃O₂ at 0.4 Å, O at 0.6 Å, Y₃O₃ at 2.1 Å, which ranks 0.01 J/m² behind: electron barrier 1.65 eV, hole barrier 4.03 eV, dipole +1.30 eV and work of separation 0.77 J/m², with a bare ionisation energy of 6.10 eV for Y₂O₃ and Zr–O nearest across (its joined cell's furthest atom, of Zr, moved 0.71 Å)", "another pair of endings ties with the first, in this ranking or in the potential's alone, so its values could have come first"], "bonding": "shortest distance across 2.05 Å (Zr–O, the film's atom first); contacts within 1.17 times their covalent radii and 0.7 Å of both atoms' shortest: Zr–O 1.9 per nm² at 2.05–2.14 Å, S–Y 6.3 per nm² at 2.81–3.18 Å, Zr–Y 3.2 per nm² at 3.58–3.76 Å", "structure": {"cell_A": [[6.111, 8.643, 0.0], [-12.223, 8.643, 0.0], [0.0, 0.0, 48.0]], "symbols": "O Y O O Y Y O O Y O Y O O O Y Y O O O Y O Y O O Y Y O O Y O Y O O O Y Y O O O Y O Y O O Y Y O O Y O Y O O O Y Y O O O Y O Y O O Y Y O O Y O Y O O O Y Y O O O Y O Y O O Y Y O O Y O Y O O O Y Y O O O Y O Y O O Y Y O O Y O Y O O O Y Y O O O Y O Y O O Y Y O O Y O Y O O O Y Y O O O Y O Y O O Y Y O O Y O Y O O O Y Y O O O Y O Y O O Y Y O O Y O Y O O O Y Y O O O Y O Y O O Y Y O O Y O Y O O O Y Y O O O Y S Zr Zr S S Zr Zr S S Zr Zr S S Zr Zr S S Zr Zr S S Zr Zr S S Zr Zr S S Zr Zr S S Zr Zr S S Zr Zr S S Zr Zr S S Zr Zr S S Zr Zr S S Zr Zr S S Zr Zr S S Zr Zr S S Zr Zr S S Zr Zr S S Zr Zr S S Zr Zr S S Zr Zr S S Zr Zr S S Zr Zr S S Zr Zr S S Zr Zr S S Zr Zr S S Zr Zr S S Zr Zr S S Zr Zr S S Zr Zr S S Zr Zr S S Zr Zr S S Zr Zr S S Zr Zr S S Zr Zr S S Zr Zr S", "substrate_atoms": 200, "positions_from_the_learned_potential_A": [[0.86, 4.26, 6.96], [-7.91, 8.86, 7.14], [-8.39, 10.98, 7.02], [-5.57, 14.57, 7.17], [1.54, 2.23, 7.32], [4.61, 6.53, 7.35], [2.45, 6.98, 7.22], [-3.71, 10.61, 7.53], [-1.24, 4.17, 7.5], [-9.96, 8.66, 7.56], [1.72, 5.35, 8.67], [5.25, 7.83, 8.9], [-6.97, 9.46, 8.96], [-8.18, 13.87, 8.94], [-7.81, 11.64, 9.05], [-1.72, 7.27, 8.98], [-5.62, 12.03, 9.2], [2.09, 3.11, 9.24], [-0.47, 5.4, 9.2], [-4.75, 9.9, 9.3], [-0.73, 8.54, 10.61], [4.38, 6.63, 10.73], [2.06, 6.44, 10.69], [-0.46, 2.31, 10.88], [-1.51, 4.33, 10.95], [-7.64, 8.64, 10.96], [-5.64, 14.98, 11.01], [-8.17, 10.86, 11.18], [-10.49, 10.67, 11.18], [-5.37, 8.72, 11.27], [-1.33, 7.42, 12.57], [-5.64, 11.88, 12.65], [-8.17, 14.23, 12.66], [-0.47, 5.26, 12.73], [1.73, 5.68, 12.81], [-4.38, 10.0, 12.81], [2.06, 3.47, 12.9], [0.86, 7.84, 12.97], [-11.36, 9.45, 12.98], [-7.84, 12.02, 13.06], [3.92, 8.64, 14.37], [-4.78, 13.1, 14.44], [-2.33, 6.71, 14.45], [-8.44, 10.48, 14.6], [-7.64, 15.12, 14.69], [1.53, 2.16, 14.69], [-0.73, 2.48, 14.77], [2.33, 6.25, 14.92], [1.73, 8.5, 14.93], [-6.97, 12.97, 15.01], [-4.38, 9.58, 16.31], [2.19, 3.52, 16.39], [-0.86, 5.12, 16.4], [-11.23, 9.5, 16.47], [-1.73, 7.28, 16.56], [-7.84, 11.6, 16.56], [0.47, 7.7, 16.64], [5.12, 7.38, 16.71], [-6.58, 9.72, 16.72], [1.33, 5.54, 16.8], [-6.84, 12.87, 18.11], [1.33, 2.3, 18.19], [-4.05, 10.76, 18.19], [2.58, 6.62, 18.35], [-7.64, 8.64, 18.43], [-1.53, 4.32, 18.43], [-8.69, 10.66, 18.51], [-2.06, 6.52, 18.67], [-7.44, 14.98, 18.67], [0.73, 4.41, 18.75], [-7.46, 11.73, 20.07], [0.46, 7.53, 20.1], [-11.21, 9.94, 20.23], [-6.61, 9.58, 20.27], [-4.39, 9.98, 20.27], [1.74, 5.67, 20.27], [5.14, 7.79, 20.4], [-5.25, 12.17, 20.45], [-8.31, 13.75, 20.44], [-1.75, 7.69, 20.49], [0.9, 4.3, 21.91], [-7.84, 8.74, 22.0], [-8.54, 10.99, 21.98], [-5.28, 14.81, 22.13], [1.48, 2.15, 22.23], [-7.63, 15.04, 22.2], [2.38, 6.84, 22.18], [-3.76, 10.58, 22.37], [-1.28, 4.25, 22.57], [-10.05, 8.65, 22.64], [1.74, 5.38, 23.71], [5.34, 7.78, 23.81], [-6.96, 9.42, 23.93], [-8.31, 13.61, 23.69], [-7.81, 11.55, 23.97], [-1.76, 7.38, 23.87], [-5.75, 11.9, 23.77], [1.61, 3.26, 24.55], [-0.37, 5.76, 23.97], [-4.88, 9.82, 24.1], [-2.2, 12.9, 6.96], [1.26, 8.86, 7.14], [0.77, 10.98, 7.02], [-2.52, 5.92, 7.17], [-1.51, 10.87, 7.32], [-4.56, 6.53, 7.35], [-6.72, 6.98, 7.22], [-0.66, 1.96, 7.53], [-4.3, 12.81, 7.5], [-0.79, 8.66, 7.56], [-7.44, 5.35, 8.67], [-3.91, 7.83, 8.9], [2.2, 9.46, 8.96], [-5.13, 5.23, 8.94], [1.35, 11.64, 9.05], [-4.77, 15.91, 8.98], [-2.56, 3.38, 9.2], [-0.97, 11.75, 9.24], [-3.52, 14.04, 9.2], [-1.69, 1.26, 9.3], [-9.9, 8.54, 10.61], [-4.79, 6.63, 10.73], [-7.11, 6.44, 10.69], [-3.52, 10.95, 10.88], [-4.57, 12.97, 10.95], [1.52, 8.64, 10.96], [-2.58, 6.34, 11.01], [1.0, 10.86, 11.18], [-1.32, 10.67, 11.18], [3.8, 8.72, 11.27], [-4.38, 16.06, 12.57], [-2.58, 3.24, 12.65], [-5.12, 5.59, 12.66], [-3.53, 13.9, 12.73], [-7.44, 5.68, 12.81], [-1.33, 1.36, 12.81], [-0.99, 12.11, 12.9], [-8.31, 7.84, 12.97], [-2.19, 9.45, 12.98], [1.33, 12.02, 13.06], [-5.25, 8.64, 14.37], [-1.73, 4.46, 14.44], [-5.38, 15.36, 14.45], [0.73, 10.48, 14.6], [-4.58, 6.48, 14.69], [-1.53, 10.8, 14.69], [-3.78, 11.13, 14.77], [-6.84, 6.25, 14.92], [-7.44, 8.5, 14.93], [-3.92, 4.33, 15.01], [-1.33, 0.94, 16.31], [-0.86, 12.16, 16.39], [-3.92, 13.77, 16.4], [-2.06, 9.5, 16.47], [-4.78, 15.92, 16.56], [1.33, 11.6, 16.56], [-8.69, 7.7, 16.64], [-4.05, 7.38, 16.71], [2.58, 9.72, 16.72], [-7.84, 5.54, 16.8], [-3.78, 4.23, 18.11], [-1.73, 10.94, 18.19], [-0.99, 2.12, 18.19], [-6.58, 6.62, 18.35], [1.53, 8.64, 18.43], [-4.58, 12.96, 18.43], [0.47, 10.66, 18.51], [-5.12, 15.17, 18.67], [-4.38, 6.34, 18.67], [-2.33, 13.05, 18.75], [-4.37, 3.14, 20.03], [-8.7, 7.57, 20.17], [-2.06, 9.88, 20.13], [2.61, 9.6, 20.16], [-1.34, 1.38, 20.29], [-7.44, 5.68, 20.31], [-4.06, 7.79, 20.35], [-2.16, 3.56, 20.53], [-5.28, 5.14, 20.44], [-10.9, 7.71, 20.52], [-2.18, 12.97, 21.97], [1.34, 8.78, 21.83], [0.71, 11.03, 21.83], [-2.35, 6.15, 22.1], [-1.5, 10.79, 22.16], [-4.62, 6.5, 22.21], [-6.9, 6.75, 22.32], [-0.75, 1.98, 22.44], [-4.4, 12.77, 22.4], [-0.84, 8.65, 22.47], [-1.24, 13.74, 23.81], [-3.85, 7.97, 23.67], [2.35, 9.59, 23.54], [-5.14, 5.01, 23.69], [1.36, 11.57, 23.9], [-4.82, 15.86, 23.96], [-2.31, 3.2, 24.64], [-0.8, 11.55, 24.12], [-3.53, 14.02, 24.57], [4.35, 9.67, 24.07], [-10.34, 8.74, 41.04], [-8.82, 10.9, 40.33], [-10.34, 8.74, 38.39], [-8.81, 10.9, 37.7], [-10.34, 8.75, 35.4], [-8.81, 10.91, 34.82], [-10.34, 8.75, 32.74], [-8.81, 10.91, 32.16], [-10.36, 8.74, 29.85], [-8.78, 10.88, 29.24], [-10.3, 8.74, 27.25], [-8.68, 10.89, 26.65], [1.37, 3.7, 41.04], [2.9, 5.86, 40.33], [1.37, 3.7, 38.39], [2.9, 5.86, 37.7], [1.38, 3.71, 35.4], [2.9, 5.87, 34.82], [1.38, 3.71, 32.74], [2.9, 5.87, 32.16], [1.37, 3.69, 29.58], [2.94, 5.9, 29.21], [1.29, 3.42, 26.52], [2.83, 5.82, 26.57], [-7.29, 13.06, 41.04], [-5.76, 15.22, 40.33], [-7.28, 13.06, 38.39], [-5.76, 15.22, 37.7], [-7.28, 13.07, 35.4], [-5.75, 15.23, 34.82], [-7.28, 13.07, 32.74], [-5.75, 15.23, 32.16], [-7.29, 13.06, 29.87], [-5.77, 15.21, 29.21], [-7.22, 13.11, 27.27], [-5.8, 15.24, 26.59], [4.43, 8.02, 41.04], [-0.16, 1.54, 40.33], [4.43, 8.02, 38.39], [-0.15, 1.54, 37.7], [4.43, 8.03, 35.4], [-0.15, 1.55, 34.82], [4.43, 8.03, 32.74], [-0.15, 1.55, 32.16], [4.45, 8.03, 29.88], [-0.17, 1.47, 29.07], [4.36, 7.93, 27.25], [-0.22, 1.32, 26.45], [-2.2, 2.98, 41.04], [-0.67, 5.14, 40.33], [-2.19, 2.98, 38.39], [-0.66, 5.14, 37.7], [-2.19, 2.99, 35.4], [-0.66, 5.15, 34.82], [-2.19, 2.99, 32.74], [-0.66, 5.15, 32.16], [-2.18, 2.95, 29.63], [-0.69, 5.18, 29.33], [-2.13, 3.14, 26.72], [-0.6, 5.2, 26.76], [-2.7, 6.58, 41.04], [-1.18, 8.74, 40.33], [-2.7, 6.58, 38.39], [-1.17, 8.74, 37.7], [-2.7, 6.59, 35.4], [-1.17, 8.75, 34.82], [-2.7, 6.59, 32.74], [-1.17, 8.75, 32.16], [-2.72, 6.6, 29.93], [-1.16, 8.73, 29.24], [-2.73, 6.52, 27.36], [-1.22, 8.7, 26.52], [0.86, 7.3, 41.04], [2.39, 9.46, 40.33], [0.87, 7.3, 38.39], [2.39, 9.46, 37.7], [0.87, 7.31, 35.4], [2.4, 9.47, 34.82], [0.87, 7.31, 32.74], [2.39, 9.47, 32.16], [0.87, 7.29, 29.9], [2.38, 9.41, 29.19], [0.86, 7.35, 27.29], [2.35, 9.45, 26.55], [0.35, 10.9, 41.04], [-4.23, 4.42, 40.33], [0.36, 10.9, 38.39], [-4.23, 4.42, 37.7], [0.36, 10.91, 35.4], [-4.23, 4.43, 34.82], [0.36, 10.91, 32.74], [-4.23, 4.43, 32.16], [0.37, 10.89, 29.89], [-4.24, 4.42, 29.3], [0.29, 10.85, 27.3], [-4.33, 4.43, 26.69], [-6.27, 5.86, 41.04], [-4.74, 8.02, 40.33], [-6.26, 5.86, 38.39], [-4.74, 8.02, 37.7], [-6.26, 5.87, 35.4], [-4.73, 8.03, 34.82], [-6.26, 5.87, 32.74], [-4.74, 8.03, 32.16], [-6.28, 5.87, 29.91], [-4.74, 8.04, 29.28], [-6.28, 5.93, 27.33], [-4.68, 8.02, 26.61], [-6.78, 9.46, 41.04], [-5.25, 11.62, 40.33], [-6.77, 9.46, 38.39], [-5.25, 11.62, 37.7], [-6.77, 9.47, 35.4], [-5.24, 11.63, 34.82], [-6.77, 9.47, 32.74], [-5.24, 11.63, 32.16], [-6.78, 9.45, 29.91], [-5.27, 11.6, 29.24], [-6.73, 9.41, 27.27], [-5.21, 11.58, 26.62], [-3.21, 10.18, 41.04], [-1.69, 12.34, 40.33], [-3.21, 10.18, 38.39], [-1.68, 12.34, 37.7], [-3.21, 10.19, 35.4], [-1.68, 12.35, 34.82], [-3.21, 10.19, 32.74], [-1.68, 12.35, 32.16], [-3.21, 10.18, 29.92], [-1.67, 12.34, 29.34], [-3.17, 10.19, 27.34], [-1.64, 12.36, 26.75], [-3.72, 13.78, 41.04], [-8.31, 7.3, 40.33], [-3.72, 13.78, 38.39], [-8.3, 7.3, 37.7], [-3.72, 13.79, 35.4], [-8.3, 7.31, 34.82], [-3.72, 13.79, 32.74], [-8.3, 7.31, 32.16], [-3.73, 13.79, 29.75], [-8.3, 7.32, 29.17], [-3.68, 13.83, 26.66], [-8.23, 7.39, 26.46]], "relaxed_positions_A": [[0.86, 4.26, 6.96], [-7.91, 8.86, 7.14], [-8.39, 10.98, 7.02], [-5.57, 14.57, 7.17], [1.54, 2.23, 7.32], [4.61, 6.53, 7.35], [2.45, 6.98, 7.22], [-3.71, 10.61, 7.53], [-1.24, 4.17, 7.5], [-9.96, 8.66, 7.56], [1.72, 5.35, 8.67], [5.25, 7.83, 8.9], [-6.97, 9.46, 8.96], [-8.18, 13.87, 8.94], [-7.81, 11.64, 9.05], [-1.72, 7.27, 8.98], [-5.62, 12.03, 9.2], [2.09, 3.11, 9.24], [-0.47, 5.4, 9.2], [-4.75, 9.9, 9.3], [-0.73, 8.54, 10.61], [4.38, 6.63, 10.73], [2.06, 6.44, 10.69], [-0.46, 2.31, 10.88], [-1.51, 4.33, 10.95], [-7.64, 8.64, 10.96], [-5.64, 14.98, 11.01], [-8.17, 10.86, 11.18], [-10.49, 10.67, 11.18], [-5.37, 8.72, 11.27], [-1.33, 7.42, 12.57], [-5.64, 11.88, 12.65], [-8.17, 14.23, 12.66], [-0.47, 5.26, 12.73], [1.73, 5.68, 12.81], [-4.38, 10.0, 12.81], [2.06, 3.47, 12.9], [0.86, 7.84, 12.97], [-11.36, 9.45, 12.98], [-7.84, 12.02, 13.06], [3.92, 8.64, 14.37], [-4.78, 13.1, 14.44], [-2.33, 6.71, 14.45], [-8.44, 10.48, 14.6], [-7.64, 15.12, 14.69], [1.53, 2.16, 14.69], [-0.73, 2.48, 14.77], [2.33, 6.25, 14.92], [1.73, 8.5, 14.93], [-6.97, 12.97, 15.01], [-4.38, 9.58, 16.31], [2.19, 3.52, 16.39], [-0.86, 5.12, 16.4], [-11.23, 9.5, 16.47], [-1.73, 7.28, 16.56], [-7.84, 11.6, 16.56], [0.47, 7.7, 16.64], [5.12, 7.38, 16.71], [-6.58, 9.72, 16.72], [1.33, 5.54, 16.8], [-6.84, 12.87, 18.11], [1.33, 2.3, 18.19], [-4.05, 10.76, 18.19], [2.58, 6.62, 18.35], [-7.64, 8.64, 18.43], [-1.53, 4.32, 18.43], [-8.69, 10.66, 18.51], [-2.06, 6.52, 18.67], [-7.44, 14.98, 18.67], [0.73, 4.41, 18.75], [-7.45, 11.73, 20.09], [0.45, 7.53, 20.09], [-11.22, 9.94, 20.21], [-6.6, 9.57, 20.28], [-4.38, 9.99, 20.29], [1.74, 5.67, 20.27], [5.14, 7.79, 20.38], [-5.24, 12.17, 20.44], [-8.3, 13.75, 20.43], [-1.75, 7.69, 20.51], [0.92, 4.3, 21.88], [-7.85, 8.74, 22.01], [-8.54, 10.98, 21.96], [-5.3, 14.81, 22.11], [1.47, 2.16, 22.24], [-7.63, 15.07, 22.19], [2.38, 6.85, 22.16], [-3.74, 10.59, 22.37], [-1.27, 4.26, 22.56], [-10.06, 8.64, 22.63], [1.76, 5.38, 23.7], [5.33, 7.8, 23.82], [-7.0, 9.4, 23.99], [-8.29, 13.62, 23.65], [-7.85, 11.55, 23.98], [-1.78, 7.4, 23.87], [-5.8, 11.87, 23.68], [1.63, 3.22, 24.47], [-0.35, 5.81, 23.85], [-4.9, 9.83, 24.11], [-2.2, 12.9, 6.96], [1.26, 8.86, 7.14], [0.77, 10.98, 7.02], [-2.52, 5.92, 7.17], [-1.51, 10.87, 7.32], [-4.56, 6.53, 7.35], [-6.72, 6.98, 7.22], [-0.66, 1.96, 7.53], [-4.3, 12.81, 7.5], [-0.79, 8.66, 7.56], [-7.44, 5.35, 8.67], [-3.91, 7.83, 8.9], [2.2, 9.46, 8.96], [-5.13, 5.23, 8.94], [1.35, 11.64, 9.05], [-4.77, 15.91, 8.98], [-2.56, 3.38, 9.2], [-0.97, 11.75, 9.24], [-3.52, 14.04, 9.2], [-1.69, 1.26, 9.3], [-9.9, 8.54, 10.61], [-4.79, 6.63, 10.73], [-7.11, 6.44, 10.69], [-3.52, 10.95, 10.88], [-4.57, 12.97, 10.95], [1.52, 8.64, 10.96], [-2.58, 6.34, 11.01], [1.0, 10.86, 11.18], [-1.32, 10.67, 11.18], [3.8, 8.72, 11.27], [-4.38, 16.06, 12.57], [-2.58, 3.24, 12.65], [-5.12, 5.59, 12.66], [-3.53, 13.9, 12.73], [-7.44, 5.68, 12.81], [-1.33, 1.36, 12.81], [-0.99, 12.11, 12.9], [-8.31, 7.84, 12.97], [-2.19, 9.45, 12.98], [1.33, 12.02, 13.06], [-5.25, 8.64, 14.37], [-1.73, 4.46, 14.44], [-5.38, 15.36, 14.45], [0.73, 10.48, 14.6], [-4.58, 6.48, 14.69], [-1.53, 10.8, 14.69], [-3.78, 11.13, 14.77], [-6.84, 6.25, 14.92], [-7.44, 8.5, 14.93], [-3.92, 4.33, 15.01], [-1.33, 0.94, 16.31], [-0.86, 12.16, 16.39], [-3.92, 13.77, 16.4], [-2.06, 9.5, 16.47], [-4.78, 15.92, 16.56], [1.33, 11.6, 16.56], [-8.69, 7.7, 16.64], [-4.05, 7.38, 16.71], [2.58, 9.72, 16.72], [-7.84, 5.54, 16.8], [-3.78, 4.23, 18.11], [-1.73, 10.94, 18.19], [-0.99, 2.12, 18.19], [-6.58, 6.62, 18.35], [1.53, 8.64, 18.43], [-4.58, 12.96, 18.43], [0.47, 10.66, 18.51], [-5.12, 15.17, 18.67], [-4.38, 6.34, 18.67], [-2.33, 13.05, 18.75], [-4.37, 3.13, 20.03], [-8.7, 7.58, 20.17], [-2.06, 9.89, 20.12], [2.6, 9.59, 20.15], [-1.34, 1.39, 20.3], [-7.44, 5.68, 20.32], [-4.06, 7.79, 20.32], [-2.16, 3.56, 20.51], [-5.29, 5.14, 20.42], [-10.9, 7.72, 20.53], [-2.15, 12.96, 21.96], [1.34, 8.79, 21.83], [0.72, 11.03, 21.82], [-2.38, 6.15, 22.08], [-1.49, 10.78, 22.17], [-4.64, 6.51, 22.19], [-6.92, 6.75, 22.32], [-0.75, 1.98, 22.41], [-4.4, 12.77, 22.4], [-0.85, 8.65, 22.46], [-1.25, 13.72, 23.82], [-3.87, 7.99, 23.6], [2.38, 9.59, 23.52], [-5.16, 5.02, 23.68], [1.4, 11.58, 23.89], [-4.83, 15.84, 23.97], [-2.3, 3.26, 24.55], [-0.76, 11.52, 24.14], [-3.58, 13.95, 24.52], [4.37, 9.72, 24.09], [-10.32, 8.77, 40.89], [-8.79, 10.93, 40.18], [-10.31, 8.77, 38.23], [-8.79, 10.93, 37.55], [-10.31, 8.78, 35.25], [-8.78, 10.94, 34.67], [-10.31, 8.78, 32.58], [-8.78, 10.94, 32.0], [-10.38, 8.71, 29.72], [-8.86, 10.82, 29.22], [-10.18, 9.04, 27.18], [-8.62, 11.08, 26.67], [1.39, 3.73, 40.89], [2.92, 5.89, 40.18], [1.4, 3.73, 38.23], [2.93, 5.89, 37.55], [1.4, 3.74, 35.25], [2.93, 5.9, 34.67], [1.4, 3.74, 32.58], [2.93, 5.9, 32.0], [1.42, 3.77, 29.69], [2.94, 5.96, 29.19], [1.27, 3.43, 26.48], [2.84, 5.8, 26.54], [-7.26, 13.09, 40.89], [-5.73, 15.25, 40.18], [-7.26, 13.09, 38.23], [-5.73, 15.25, 37.55], [-7.26, 13.1, 35.25], [-5.73, 15.26, 34.67], [-7.26, 13.1, 32.58], [-5.73, 15.26, 32.0], [-7.3, 13.04, 29.7], [-5.81, 15.17, 29.19], [-7.09, 13.31, 27.15], [-5.64, 15.43, 26.63], [4.45, 8.05, 40.89], [-0.13, 1.57, 40.18], [4.46, 8.05, 38.23], [-0.13, 1.57, 37.55], [4.46, 8.06, 35.25], [-0.13, 1.58, 34.67], [4.46, 8.06, 32.58], [-0.13, 1.58, 32.0], [4.49, 8.12, 29.73], [-0.05, 1.68, 29.09], [4.35, 7.87, 27.18], [-0.29, 1.36, 26.5], [-2.17, 3.01, 40.89], [-0.64, 5.17, 40.18], [-2.17, 3.01, 38.23], [-0.64, 5.17, 37.55], [-2.16, 3.02, 35.25], [-0.64, 5.18, 34.67], [-2.16, 3.02, 32.58], [-0.64, 5.18, 32.0], [-2.21, 2.94, 29.53], [-0.69, 5.09, 29.18], [-2.05, 3.28, 26.65], [-0.52, 5.3, 26.6], [-2.68, 6.61, 40.89], [-1.15, 8.77, 40.18], [-2.67, 6.61, 38.23], [-1.15, 8.77, 37.55], [-2.67, 6.62, 35.25], [-1.14, 8.78, 34.67], [-2.67, 6.62, 32.58], [-1.15, 8.78, 32.0], [-2.61, 6.69, 29.76], [-1.08, 8.85, 29.19], [-2.78, 6.4, 27.22], [-1.26, 8.68, 26.49], [0.89, 7.33, 40.89], [2.41, 9.49, 40.18], [0.89, 7.33, 38.23], [2.42, 9.49, 37.55], [0.89, 7.34, 35.25], [2.42, 9.5, 34.67], [0.89, 7.34, 32.58], [2.42, 9.5, 32.0], [0.84, 7.26, 29.76], [2.34, 9.38, 29.19], [0.9, 7.41, 27.21], [2.39, 9.53, 26.58], [0.38, 10.93, 40.89], [-4.21, 4.45, 40.18], [0.38, 10.93, 38.23], [-4.2, 4.45, 37.55], [0.38, 10.94, 35.25], [-4.2, 4.46, 34.67], [0.38, 10.94, 32.58], [-4.2, 4.46, 32.0], [0.44, 10.99, 29.72], [-4.11, 4.6, 29.25], [0.2, 10.81, 27.17], [-4.35, 4.38, 26.66], [-6.24, 5.89, 40.89], [-4.72, 8.05, 40.18], [-6.24, 5.89, 38.23], [-4.71, 8.05, 37.55], [-6.24, 5.9, 35.25], [-4.71, 8.06, 34.67], [-6.24, 5.9, 32.58], [-4.71, 8.06, 32.0], [-6.29, 5.86, 29.76], [-4.76, 8.0, 29.24], [-6.14, 6.12, 27.23], [-4.57, 8.18, 26.61], [-6.75, 9.49, 40.89], [-5.23, 11.65, 40.18], [-6.75, 9.49, 38.23], [-5.22, 11.65, 37.55], [-6.75, 9.5, 35.25], [-5.22, 11.66, 34.67], [-6.75, 9.5, 32.58], [-5.22, 11.66, 32.0], [-6.69, 9.58, 29.73], [-5.14, 11.77, 29.18], [-6.78, 9.38, 27.14], [-5.28, 11.54, 26.56], [-3.19, 10.21, 40.89], [-1.66, 12.37, 40.18], [-3.18, 10.21, 38.23], [-1.66, 12.37, 37.55], [-3.18, 10.22, 35.25], [-1.65, 12.38, 34.67], [-3.18, 10.22, 32.58], [-1.65, 12.38, 32.0], [-3.23, 10.16, 29.71], [-1.72, 12.29, 29.25], [-3.02, 10.49, 27.17], [-1.53, 12.57, 26.68], [-3.7, 13.81, 40.89], [-8.28, 7.33, 40.18], [-3.69, 13.81, 38.23], [-8.28, 7.33, 37.55], [-3.69, 13.82, 35.25], [-8.27, 7.34, 34.67], [-3.69, 13.82, 32.58], [-8.28, 7.34, 32.0], [-3.65, 13.9, 29.59], [-8.2, 7.44, 29.19], [-3.78, 13.68, 26.63], [-8.3, 7.35, 26.51]], "largest_force_eV_per_A": 0.074}, "run_times": ["structure search with the learned potential PET-MAD and D3 (344 atoms): 619 s on 16 vCPUs (AMD EPYC).", "r²SCAN+rVV10 potentials and edges of a bulk crystal in our DFT code (40 atoms): 9 s on 16 vCPUs (AMD EPYC).", "HSE06 band edges of a bulk crystal in our DFT code (40 atoms): 12 s on 60 vCPUs (AMD EPYC).", "r²SCAN+rVV10 relaxation of a slab in our DFT code, 2 runs (344 atoms): 1,380 to 3,825 s each on 60 vCPUs (AMD EPYC, Intel Xeon).", "r²SCAN+rVV10 single point of a slab in our DFT code, 2 runs (344 atoms): 493 to 864 s each on 60 vCPUs (Intel Xeon).", "r²SCAN+rVV10 relaxation of a slab in our DFT code, 3 runs (144 to 200 atoms): 213 to 236 s each on 16 vCPUs (AMD EPYC, Intel Xeon).", "r²SCAN+rVV10 single point of a slab in our DFT code, 3 runs (144 to 200 atoms): 229 to 469 s each on 16 vCPUs (AMD EPYC, Intel Xeon)."]}